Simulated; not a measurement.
{"subject": "Diffusion of H as an interstitial along the Σ13 (510)[001] symmetric tilt boundary of TiN (rock salt)", "series": ["Interstitials diffusing along the Σ13 (510)[001] symmetric tilt boundary of TiN (rock salt), in which the moving element changes", "Diffusion of H as an interstitial along grain boundaries of TiN (rock salt), in which the boundary changes"], "method": "Plane-wave PAW r²SCAN, at a cutoff of 510 eV, with no spin–orbit coupling, zero-point energy, tunnelling or entropy. The periodic cell has 232 sites and one defect, 8.5 Å from its images. Its size is fixed, as are the atoms at its second boundary, 13.3 Å away. The perfect crystal's cell has 128 sites, and meshes that are about as dense. A learned potential proposed the defect's forms and the hops between them, some of several atoms at once, within about 4.5 Å of the boundary. An optimiser of ours then relaxed on r²SCAN's forces the forms that might be lowest, and the forms and saddles of the lowest routes, aiming at 0.03 eV/Å, on 4 k-points and with a Gaussian smearing of 0.25 eV. Those runs had no spin. Hops in which atoms pass from site to site in a ring round the cell were left out. Each relaxed hop was traced from end to end, in steps that move no atom by more than about 0.7 Å, so a short one may have no points but its ends and its top. No frequencies were calculated. Each energy is a single point on 24 k-points, with a search for lower electronic states, extrapolated from a smearing of 0.15 eV. There the program solves a few k-points and interpolates to the rest, and the search's trials take a coarser mesh. The other methods are such single points on r²SCAN's deciding structures, on 24 k-points, scaled to their own volume of TiN: PBEsol (480 eV, lengths × 0.9931) and RPBE (480 eV, lengths × 1.01). Lengths, charges and moments are r²SCAN's. A route is a chain of hops that carries H on without end, at least partly along the named direction, and its migration barrier is its highest point over that defect's lowest form. Each migration barrier counts from the lowest state in its own cell, so where the boundary binds the mover it can have a higher one than the crystal and still carry more.", "known_errors": "In random cases without a gap, a second search, twice as hard and on another potential, changed the easiest direction's value by 0.03 eV on average (2% of the mean value), and by over 0.1 eV in 4 of 32, and the other direction's by 0.02 eV on average (1% of the mean value), and by over 0.1 eV in 3 of 32. In tests, mostly of metals' grain boundaries, a new search in a cell of about twice the area changed the easiest direction's value by 0.15 eV on average (8% of the mean value), and by over 0.1 eV in 7 of 12, and the other direction's by 0.13 eV on average (6% of the mean value), and by over 0.1 eV in 3 of 11. One ordered boundary or interface at 0 K isn't a real one, which is more disordered and has many routes.", "lab_check": "Too few measurements could be compared to pass or fail our migration barriers in conducting compounds. The mean error of r²SCAN was 1.56 eV for 3 loosely measured activation energies of guests in films of TiN (205% of their size, with all of ours too high). Such measurements disagree widely, and a film may have open gaps between its grains.", "clean_boundary": {"method": "r²SCAN", "crystal": "rock salt", "sigma": 13, "disorientation_deg": 22.62, "energy_J_m2": 2.165, "excess_volume_A": 1.24, "work_of_separation_J_m2": 1.45, "roomiest_hole_radius_A": 2.83, "roomiest_hole_radius_in_the_bulk_A": 1.83, "repeat_in_coincidence_cells": 1, "found_by": "A search of 475 trials on interatomic potentials, ranked by the learned PET-MAD, varied the grains' slide, the boundary's number of atoms and its repeat, at the crystal's composition. r²SCAN relaxed the lowest candidates, and this is the lowest of those that ended soundly, or the simplest that ties with it."}, "doubts": ["Some of these results are doubtful; see the notes after them."], "in_the_perfect_crystal": [{"defect": "H as an interstitial", "searched": {"PET-MAD": {"starts": 22, "forms": 2, "paths": 23}, "r²SCAN": {"forms": 2, "paths": 3}}, "forms": [{"form": "A", "H": {"neighbours_A": {"Ti": [1.79, 1.79, 1.79, 1.8], "N": [1.95, 1.96, 1.96, 1.96]}, "next_atom_beyond_those_A": 3.5, "Voronoi_volume_A3": 5.6, "Bader_charge_e": -0.38}, "over_the_lowest_form_eV": {"r²SCAN": 0.0}}, {"form": "B", "H": {"neighbours_A": {"N": [1.04]}, "next_atom_beyond_those_A": 1.92, "Voronoi_volume_A3": 6.2, "Bader_charge_e": 0.19}, "over_the_lowest_form_eV": {"r²SCAN": 0.12}}], "main_hops": [{"hop": 1, "between_forms": ["B", "B"], "atoms_that_move_A": [["H", 1.15]], "H_at_the_top": {"neighbours_A": {"N": [1.03]}, "next_atom_beyond_those_A": 1.82, "Voronoi_volume_A3": 6.4, "Bader_charge_e": 0.21}, "top_over_its_two_ends_eV": {"r²SCAN": [0.17, 0.17]}, "top_over_the_lowest_form_eV": {"r²SCAN": 0.29}}, {"hop": 2, "between_forms": ["B", "A"], "atoms_that_move_A": [["H", 0.84]], "H_at_the_top": {"neighbours_A": {"N": [1.34]}, "next_atom_beyond_those_A": 1.78, "Voronoi_volume_A3": 5.9, "Bader_charge_e": -0.13}, "top_over_its_two_ends_eV": {"r²SCAN": [0.32, 0.44]}, "top_over_the_lowest_form_eV": {"r²SCAN": 0.44}}], "lowest_route_in_any_direction": {"hops_in_a_repeat": 4, "repeat_A": 3.0, "highest_hop": 2, "migration_barrier_eV": {"r²SCAN": 0.44, "PBEsol": 0.32, "RPBE": 0.37}}}], "at_the_boundary": [{"defect": "H as an interstitial", "searched": {"PET-MAD": {"starts": 86, "forms": 41, "paths": 351}, "r²SCAN": {"forms": 7, "paths": 7, "further_tops_looked_at": 6}}, "forms": [{"form": "A", "H": {"height_A": 0.77, "neighbours_A": {"Ti": [1.87, 1.91]}, "next_atom_beyond_those_A": 2.61, "Voronoi_volume_A3": 19.3, "Bader_charge_e": -0.57}, "over_the_lowest_form_eV": {"r²SCAN": 0.0}}, {"form": "B", "H": {"height_A": 0.32, "neighbours_A": {"Ti": [1.78]}, "next_atom_beyond_those_A": 2.53, "Voronoi_volume_A3": 22.2, "Bader_charge_e": -0.53}, "over_the_lowest_form_eV": {"r²SCAN": 0.94}}, {"form": "C", "H": {"height_A": 0.03, "neighbours_A": {"Ti": [1.78, 1.82], "N": [1.97]}, "next_atom_beyond_those_A": 2.31, "Voronoi_volume_A3": 12.3, "Bader_charge_e": -0.5}, "over_the_lowest_form_eV": {"r²SCAN": 1.56}}, {"form": "D", "H": {"height_A": 0.46, "neighbours_A": {"N": [1.04]}, "next_atom_beyond_those_A": 2.31, "Voronoi_volume_A3": 13.5, "Bader_charge_e": 0.26}, "over_the_lowest_form_eV": {"r²SCAN": 1.66}}, {"form": "E", "H": {"height_A": 1.03, "neighbours_A": {"Ti": [1.89, 1.89, 1.9, 1.91]}, "next_atom_beyond_those_A": 2.29, "Voronoi_volume_A3": 8.8, "Bader_charge_e": -0.73}, "antisites": ["H on N"], "atoms_between_sites": ["N"], "host_atoms_well_off_their_sites": 1, "over_the_lowest_form_eV": {"r²SCAN": 2.64}}, {"form": "F", "H": {"height_A": 0.0, "neighbours_A": {"Ti": [1.8, 1.81, 1.87, 1.87], "N": [1.94, 1.94, 2.07, 2.07]}, "next_atom_beyond_those_A": 3.43, "Voronoi_volume_A3": 6.4, "Bader_charge_e": -0.41}, "over_the_lowest_form_eV": {"r²SCAN": 2.9}}], "main_hops": [{"hop": 1, "between_forms": ["A", "A"], "atoms_that_move_A": [["H", 2.62]], "H_at_the_top": {"height_A": 0.0, "neighbours_A": {"Ti": [2.22, 2.22], "N": [2.37, 2.37]}, "next_atom_beyond_those_A": 2.87, "Voronoi_volume_A3": 20.0, "Bader_charge_e": -0.55}, "top_over_its_two_ends_eV": {"r²SCAN": [1.03, 1.03]}, "top_over_the_lowest_form_eV": {"r²SCAN": 1.03}}, {"hop": 2, "between_forms": ["B", "D"], "atoms_that_move_A": [["H", 1.99]], "H_at_the_top": {"height_A": 0.53, "neighbours_A": {"N": [1.38]}, "next_atom_beyond_those_A": 1.95, "Voronoi_volume_A3": 14.4, "Bader_charge_e": -0.15}, "top_over_its_two_ends_eV": {"r²SCAN": [1.25, 0.53]}, "top_over_the_lowest_form_eV": {"r²SCAN": 2.19}}, {"hop": 3, "between_forms": ["E", "A"], "atoms_that_move_A": [["H", 2.87], ["N", 1.76]], "H_at_the_top": {"height_A": 0.97, "neighbours_A": {"Ti": [1.82, 1.91, 1.97]}, "next_atom_beyond_those_A": 2.28, "Voronoi_volume_A3": 12.0, "Bader_charge_e": -0.68}, "top_over_its_two_ends_eV": {"r²SCAN": [0.23, 2.87]}, "top_over_the_lowest_form_eV": {"r²SCAN": 2.87}}, {"hop": 4, "between_forms": ["F", "C"], "atoms_that_move_A": [["H", 2.69]], "H_at_the_top": {"height_A": 0.0, "neighbours_A": {"Ti": [1.73, 1.73], "N": [1.9, 1.9]}, "next_atom_beyond_those_A": 2.3, "Voronoi_volume_A3": 8.2, "Bader_charge_e": -0.42}, "top_over_its_two_ends_eV": {"r²SCAN": [0.22, 1.56]}, "top_over_the_lowest_form_eV": {"r²SCAN": 3.12}}, {"hop": 5, "between_forms": ["E", "F"], "atoms_that_move_A": [["N", 1.65], ["H", 1.57]], "H_at_the_top": {"height_A": 0.46, "neighbours_A": {"Ti": [1.7, 1.73, 1.73], "N": [1.94, 2.07, 2.18, 2.21]}, "next_atom_beyond_those_A": 2.58, "Voronoi_volume_A3": 7.0, "Bader_charge_e": -0.47}, "top_over_its_two_ends_eV": {"r²SCAN": [0.55, 0.28]}, "top_over_the_lowest_form_eV": {"r²SCAN": 3.19}}], "lowest_route_along_[001]": {"hops_in_a_repeat": 2, "repeat_A": {"[001]": 4.23, "[1-50]": 0.0}, "highest_hop": 1, "migration_barrier_eV": {"r²SCAN": 1.03, "PBEsol": 0.9, "RPBE": 1.01}}, "lowest_route_along_[1-50]": {"hops_in_a_repeat": 6, "repeat_A": {"[001]": 0.0, "[1-50]": 10.79}, "highest_hop": 5, "migration_barrier_eV": {"r²SCAN": 3.19, "PBEsol": 2.94, "RPBE": 2.78}}}], "result": {"in the perfect crystal": {"migration_barrier_eV": {"r²SCAN": 0.44, "PBEsol": 0.32, "RPBE": 0.37}}, "along [001]": {"migration_barrier_eV": {"r²SCAN": 1.03, "PBEsol": 0.9, "RPBE": 1.01}}, "along [1-50]": {"migration_barrier_eV": {"r²SCAN": 3.19, "PBEsol": 2.94, "RPBE": 2.78}}, "segregation_energy_eV_negative_if_bound": {"r²SCAN": -3.08, "PBEsol": -2.76, "RPBE": -2.76}, "easiest_top_over_the_lowest_state_in_the_perfect_crystal_eV": {"r²SCAN": -2.05, "PBEsol": -1.86, "RPBE": -1.75}, "easiest_direction_less_the_perfect_crystal_eV": {"r²SCAN": 0.59, "PBEsol": 0.57, "RPBE": 0.64}, "agreement": "The methods agree on the sign. In r²SCAN, PBEsol and RPBE the migration barrier is higher along the boundary. They span 0.07 eV, or 11% of the largest.", "with_the_segregation_energy_counted": {"about": "That difference plus the segregation energy is the change in the activation energy of the flux that this defect carries, while it's dilute and in equilibrium with the perfect crystal. A strongly bound one soon fills its sites, and then gains less. Another defect may carry more.", "easiest_direction_less_the_perfect_crystal_eV": {"r²SCAN": -2.49, "PBEsol": -2.19, "RPBE": -2.12}, "agreement": "The methods agree on the sign. In r²SCAN, PBEsol and RPBE that flux has a lower activation energy along the boundary. They span 0.37 eV, or 15% of the largest."}, "log10_rates": {"about": "The common logarithm of (kT/h) exp(−E/kT), per second, with that migration barrier as E. The prefactor is assumed, and entropies and correlation are left out, so it may be off by a few powers of ten. It's for a defect that is already there.", "at_100_C": {"easiest direction": {"r²SCAN": -1.0, "PBEsol": 0.7, "RPBE": -0.8, "spread": 1.7}, "perfect crystal": {"r²SCAN": 6.9, "PBEsol": 8.6, "RPBE": 7.9, "spread": 1.7}}, "at_400_C": {"easiest direction": {"r²SCAN": 5.4, "PBEsol": 6.4, "RPBE": 5.6, "spread": 1.0}, "perfect crystal": {"r²SCAN": 9.9, "PBEsol": 10.8, "RPBE": 10.4, "spread": 0.9}}}}, "structures": {"of": "H as an interstitial, at the boundary, relaxed in r²SCAN", "cell_A": [[8.4644, 0.0, 0.0], [4.2322, 10.79, 0.0], [0.0, 0.0, 26.5496]], "boundary_at_z_A": 13.27, "symbols": "N Ti N Ti N Ti Ti N Ti N Ti N N Ti N Ti N Ti Ti N Ti N Ti N N Ti N Ti Ti N N Ti N Ti N Ti N Ti Ti N Ti N Ti N Ti N N Ti N Ti N Ti N Ti N Ti Ti N Ti N Ti N Ti N N Ti Ti N Ti N Ti N Ti N Ti N N Ti N Ti N Ti N Ti N Ti Ti N N Ti N Ti N Ti N Ti Ti N Ti N Ti N Ti N N Ti N Ti N Ti N Ti N Ti Ti N Ti N Ti N Ti N N Ti Ti N Ti N N Ti N Ti Ti N N Ti N Ti N Ti N Ti Ti N Ti N Ti N Ti N N Ti N Ti N Ti N Ti N Ti Ti N Ti N Ti N Ti N N Ti Ti N Ti N Ti N Ti N Ti N N Ti N Ti N Ti N Ti N Ti Ti N N Ti N Ti N Ti N Ti Ti N Ti N Ti N Ti N N Ti N Ti N Ti N Ti N Ti Ti N Ti N Ti N Ti N N Ti Ti N Ti N H", "lowest_form_A": [[1.06, 7.42, 0.96], [3.17, 7.29, 0.97], [3.17, 5.31, 1.12], [1.06, 5.28, 1.25], [1.06, 3.24, 1.57], [3.17, 3.27, 1.74], [1.06, 3.27, 24.81], [3.17, 3.24, 24.98], [3.17, 5.28, 25.3], [1.06, 5.31, 25.43], [1.06, 7.29, 25.58], [3.17, 7.42, 25.59], [5.29, 7.42, 0.96], [7.41, 7.29, 0.97], [7.41, 5.31, 1.12], [5.29, 5.28, 1.25], [5.29, 3.24, 1.57], [7.41, 3.27, 1.74], [5.29, 3.27, 24.81], [7.41, 3.24, 24.98], [7.41, 5.28, 25.3], [5.29, 5.31, 25.43], [5.29, 7.29, 25.58], [7.41, 7.42, 25.59], [3.18, 1.22, 2.02], [1.06, 1.26, 2.19], [1.06, 10.0, 2.5], [3.17, 10.06, 2.61], [1.06, 7.97, 2.87], [3.17, 7.92, 2.92], [1.06, 5.8, 3.29], [3.17, 5.8, 3.34], [3.17, 3.73, 3.7], [1.06, 3.74, 3.74], [1.06, 1.66, 4.13], [3.18, 1.68, 4.17], [3.17, 10.38, 4.58], [1.06, 10.37, 4.61], [3.17, 8.3, 4.96], [1.06, 8.31, 5.0], [1.06, 6.23, 5.36], [3.18, 6.23, 5.41], [3.18, 4.15, 5.77], [1.06, 4.16, 5.82], [1.06, 2.08, 6.19], [3.17, 2.09, 6.23], [1.06, 0.0, 6.64], [3.18, 0.0, 6.64], [3.17, 8.71, 7.05], [1.06, 8.71, 7.09], [1.06, 6.64, 7.46], [3.18, 6.65, 7.51], [3.17, 4.57, 7.87], [1.06, 4.57, 7.91], [1.06, 2.49, 8.28], [3.17, 2.5, 8.32], [1.06, 0.43, 8.67], [3.17, 0.41, 8.7], [3.17, 9.12, 9.11], [1.06, 9.14, 9.14], [1.06, 7.06, 9.54], [3.18, 7.07, 9.58], [3.17, 5.0, 9.94], [1.06, 5.0, 9.99], [3.17, 2.88, 10.36], [1.06, 2.82, 10.4], [3.17, 0.73, 10.66], [1.06, 0.8, 10.77], [1.06, 9.54, 11.09], [3.17, 9.57, 11.26], [3.17, 7.52, 11.54], [1.06, 7.56, 11.71], [1.06, 5.51, 12.08], [3.18, 5.48, 12.16], [3.17, 3.5, 12.31], [1.06, 3.41, 12.29], [3.18, 3.36, 14.24], [1.06, 3.35, 14.24], [1.06, 5.48, 14.38], [3.14, 5.5, 14.51], [3.18, 7.54, 14.84], [1.06, 7.51, 15.01], [1.06, 9.57, 15.29], [3.17, 9.53, 15.46], [3.19, 0.79, 15.78], [1.06, 0.76, 15.78], [3.19, 2.82, 16.16], [1.06, 2.88, 16.22], [3.17, 4.99, 16.56], [1.06, 4.99, 16.58], [1.06, 7.06, 16.97], [3.18, 7.05, 17.0], [3.18, 9.13, 17.4], [1.06, 9.11, 17.44], [1.06, 0.41, 17.85], [3.15, 0.42, 17.88], [1.06, 2.49, 18.24], [3.17, 2.48, 18.27], [3.17, 4.57, 18.63], [1.06, 4.56, 18.67], [1.06, 6.64, 19.04], [3.17, 6.63, 19.09], [3.17, 8.71, 19.46], [1.06, 8.71, 19.5], [3.17, 0.0, 19.91], [1.06, -0.01, 19.92], [1.06, 2.08, 20.32], [3.18, 2.08, 20.36], [3.17, 4.16, 20.73], [1.06, 4.15, 20.78], [1.06, 6.23, 21.14], [3.17, 6.22, 21.19], [3.18, 8.3, 21.55], [1.06, 8.29, 21.59], [3.17, 10.37, 21.94], [1.06, 10.38, 21.98], [1.06, 1.68, 22.38], [3.17, 1.66, 22.42], [3.18, 3.74, 22.82], [1.06, 3.72, 22.86], [1.06, 5.8, 23.21], [3.18, 5.8, 23.26], [1.06, 7.92, 23.63], [3.18, 7.97, 23.68], [1.06, 10.06, 23.94], [3.17, 10.0, 24.06], [3.17, 1.25, 24.36], [1.06, 1.22, 24.53], [7.41, 1.22, 2.02], [5.29, 1.26, 2.19], [5.29, 10.0, 2.49], [7.41, 10.06, 2.61], [5.29, 7.97, 2.87], [7.41, 7.92, 2.92], [5.29, 5.8, 3.29], [7.41, 5.8, 3.34], [7.41, 3.73, 3.7], [5.29, 3.74, 3.73], [5.29, 1.66, 4.13], [7.41, 1.68, 4.17], [7.41, 10.38, 4.58], [5.29, 10.37, 4.61], [7.41, 8.3, 4.96], [5.29, 8.31, 5.0], [5.29, 6.22, 5.36], [7.41, 6.23, 5.41], [7.4, 4.15, 5.77], [5.29, 4.16, 5.82], [5.29, 2.08, 6.19], [7.41, 2.09, 6.23], [5.29, 0.0, 6.64], [7.41, 0.0, 6.64], [7.41, 8.71, 7.05], [5.29, 8.71, 7.09], [5.29, 6.64, 7.46], [7.41, 6.65, 7.51], [7.41, 4.57, 7.87], [5.29, 4.57, 7.92], [5.29, 2.49, 8.28], [7.41, 2.5, 8.32], [5.29, 0.42, 8.67], [7.41, 0.41, 8.7], [7.41, 9.12, 9.11], [5.29, 9.14, 9.14], [5.29, 7.05, 9.55], [7.41, 7.07, 9.58], [7.41, 5.0, 9.94], [5.29, 5.0, 9.99], [7.41, 2.88, 10.36], [5.29, 2.82, 10.4], [7.41, 0.73, 10.66], [5.29, 0.8, 10.78], [5.29, 9.54, 11.09], [7.41, 9.57, 11.26], [7.41, 7.52, 11.54], [5.29, 7.56, 11.71], [5.29, 5.52, 12.04], [7.41, 5.48, 12.16], [7.41, 3.5, 12.31], [5.29, 3.38, 12.31], [7.4, 3.36, 14.24], [5.29, 3.5, 14.24], [5.29, 5.47, 14.4], [7.44, 5.5, 14.51], [7.41, 7.54, 14.84], [5.29, 7.52, 15.01], [5.29, 9.56, 15.29], [7.41, 9.53, 15.46], [7.39, 0.79, 15.79], [5.29, 0.72, 15.89], [7.39, 2.83, 16.16], [5.29, 2.87, 16.2], [7.41, 4.99, 16.56], [5.29, 4.99, 16.61], [5.29, 7.07, 16.97], [7.4, 7.04, 17.0], [7.41, 9.13, 17.4], [5.29, 9.13, 17.43], [5.29, 0.41, 17.85], [7.43, 0.42, 17.88], [5.29, 2.5, 18.24], [7.41, 2.48, 18.27], [7.41, 4.57, 18.63], [5.29, 4.56, 18.68], [5.29, 6.64, 19.04], [7.41, 6.63, 19.09], [7.41, 8.71, 19.46], [5.29, 8.71, 19.5], [7.41, -0.0, 19.91], [5.29, -0.0, 19.91], [5.29, 2.08, 20.32], [7.4, 2.08, 20.36], [7.41, 4.16, 20.73], [5.29, 4.15, 20.77], [5.29, 6.23, 21.14], [7.41, 6.22, 21.19], [7.41, 8.3, 21.55], [5.29, 8.29, 21.59], [7.41, 10.37, 21.94], [5.29, 10.38, 21.98], [5.29, 1.68, 22.38], [7.41, 1.66, 22.42], [7.41, 3.74, 22.82], [5.29, 3.72, 22.85], [5.29, 5.8, 23.21], [7.41, 5.8, 23.26], [5.29, 7.92, 23.63], [7.41, 7.97, 23.68], [5.29, 10.06, 23.94], [7.41, 10.0, 24.06], [7.41, 1.25, 24.36], [5.29, 1.22, 24.53], [1.06, 1.45, 14.04]], "top_of_the_easiest_route_A": [[1.06, 7.42, 0.96], [3.17, 7.29, 0.97], [3.17, 5.31, 1.12], [1.06, 5.28, 1.25], [1.06, 3.24, 1.57], [3.17, 3.27, 1.74], [1.06, 3.27, 24.81], [3.17, 3.24, 24.98], [3.17, 5.28, 25.3], [1.06, 5.31, 25.43], [1.06, 7.29, 25.58], [3.17, 7.42, 25.59], [5.29, 7.42, 0.96], [7.41, 7.29, 0.97], [7.41, 5.31, 1.12], [5.29, 5.28, 1.25], [5.29, 3.24, 1.57], [7.41, 3.27, 1.74], [5.29, 3.27, 24.81], [7.41, 3.24, 24.98], [7.41, 5.28, 25.3], [5.29, 5.31, 25.43], [5.29, 7.29, 25.58], [7.41, 7.42, 25.59], [3.17, 1.22, 2.02], [1.05, 1.26, 2.19], [1.05, 10.0, 2.5], [3.17, 10.06, 2.62], [1.05, 7.97, 2.87], [3.17, 7.92, 2.92], [1.05, 5.8, 3.29], [3.17, 5.8, 3.34], [3.17, 3.72, 3.7], [1.05, 3.74, 3.74], [1.05, 1.66, 4.14], [3.17, 1.68, 4.17], [3.16, 10.38, 4.58], [1.05, 10.37, 4.61], [3.16, 8.29, 4.96], [1.05, 8.31, 5.0], [1.05, 6.22, 5.37], [3.16, 6.23, 5.41], [3.16, 4.14, 5.77], [1.05, 4.16, 5.82], [1.04, 2.08, 6.19], [3.16, 2.08, 6.24], [1.04, 0.0, 6.64], [3.16, -0.0, 6.64], [3.16, 8.71, 7.05], [1.04, 8.71, 7.09], [1.04, 6.63, 7.47], [3.16, 6.65, 7.51], [3.16, 4.57, 7.88], [1.05, 4.57, 7.9], [1.04, 2.49, 8.28], [3.15, 2.5, 8.33], [1.04, 0.42, 8.67], [3.15, 0.41, 8.72], [3.15, 9.12, 9.12], [1.04, 9.14, 9.15], [1.04, 7.05, 9.55], [3.16, 7.06, 9.59], [3.15, 4.98, 9.98], [1.04, 5.0, 9.99], [3.15, 2.86, 10.36], [1.02, 2.83, 10.39], [3.12, 0.74, 10.72], [1.02, 0.79, 10.76], [1.04, 9.54, 11.09], [3.15, 9.57, 11.27], [3.15, 7.52, 11.54], [1.04, 7.55, 11.71], [1.07, 5.52, 12.08], [3.16, 5.46, 12.16], [3.12, 3.37, 12.34], [1.01, 3.46, 12.26], [3.23, 3.46, 14.29], [1.11, 3.37, 14.2], [1.07, 5.45, 14.38], [3.16, 5.52, 14.46], [3.19, 7.55, 14.84], [1.08, 7.52, 15.0], [1.08, 9.57, 15.28], [3.2, 9.54, 15.46], [3.21, 0.79, 15.79], [1.11, 0.74, 15.83], [3.21, 2.83, 16.16], [1.08, 2.86, 16.19], [3.19, 5.0, 16.56], [1.08, 4.98, 16.57], [1.08, 7.06, 16.96], [3.2, 7.05, 17.0], [3.2, 9.14, 17.4], [1.08, 9.12, 17.43], [1.08, 0.41, 17.83], [3.19, 0.42, 17.88], [1.08, 2.5, 18.22], [3.19, 2.49, 18.27], [3.19, 4.57, 18.65], [1.08, 4.57, 18.67], [1.07, 6.65, 19.04], [3.19, 6.63, 19.08], [3.19, 8.71, 19.46], [1.07, 8.71, 19.5], [3.19, 0.0, 19.91], [1.07, -0.0, 19.91], [1.07, 2.08, 20.31], [3.19, 2.08, 20.36], [3.19, 4.16, 20.73], [1.07, 4.15, 20.78], [1.07, 6.23, 21.14], [3.19, 6.22, 21.18], [3.19, 8.31, 21.55], [1.07, 8.29, 21.59], [3.18, 10.37, 21.94], [1.07, 10.38, 21.97], [1.07, 1.68, 22.38], [3.18, 1.66, 22.41], [3.18, 3.74, 22.81], [1.06, 3.72, 22.85], [1.06, 5.8, 23.21], [3.18, 5.8, 23.26], [1.06, 7.92, 23.62], [3.18, 7.97, 23.68], [1.06, 10.06, 23.93], [3.18, 10.0, 24.05], [3.18, 1.25, 24.36], [1.06, 1.22, 24.53], [7.4, 1.22, 2.02], [5.28, 1.26, 2.19], [5.28, 10.0, 2.5], [7.4, 10.06, 2.62], [5.28, 7.97, 2.87], [7.4, 7.92, 2.92], [5.28, 5.8, 3.29], [7.4, 5.8, 3.34], [7.4, 3.73, 3.7], [5.28, 3.74, 3.74], [5.28, 1.66, 4.14], [7.4, 1.68, 4.17], [7.4, 10.38, 4.58], [5.28, 10.37, 4.61], [7.4, 8.29, 4.96], [5.28, 8.3, 5.0], [5.28, 6.22, 5.36], [7.4, 6.23, 5.41], [7.39, 4.15, 5.78], [5.28, 4.16, 5.82], [5.28, 2.08, 6.2], [7.39, 2.08, 6.23], [5.27, 0.0, 6.64], [7.39, -0.0, 6.64], [7.39, 8.71, 7.05], [5.27, 8.71, 7.09], [5.27, 6.63, 7.47], [7.39, 6.65, 7.51], [7.39, 4.57, 7.87], [5.27, 4.57, 7.92], [5.27, 2.48, 8.29], [7.38, 2.5, 8.32], [5.26, 0.42, 8.68], [7.38, 0.41, 8.7], [7.39, 9.12, 9.12], [5.27, 9.13, 9.15], [5.28, 7.04, 9.55], [7.39, 7.07, 9.59], [7.39, 5.0, 9.94], [5.27, 4.99, 10.0], [7.38, 2.87, 10.35], [5.27, 2.82, 10.41], [7.39, 0.73, 10.67], [5.27, 0.79, 10.79], [5.26, 9.53, 11.1], [7.38, 9.56, 11.27], [7.39, 7.52, 11.55], [5.27, 7.54, 11.72], [5.24, 5.5, 12.05], [7.39, 5.48, 12.16], [7.4, 3.51, 12.3], [5.28, 3.35, 12.32], [7.42, 3.35, 14.22], [5.3, 3.51, 14.24], [5.31, 5.48, 14.39], [7.45, 5.5, 14.5], [7.43, 7.54, 14.83], [5.31, 7.52, 15.0], [5.32, 9.56, 15.28], [7.43, 9.53, 15.45], [7.43, 0.79, 15.76], [5.31, 0.73, 15.88], [7.43, 2.82, 16.14], [5.32, 2.87, 16.2], [7.43, 4.99, 16.55], [5.31, 5.0, 16.61], [5.31, 7.07, 16.96], [7.42, 7.04, 17.0], [7.43, 9.13, 17.4], [5.31, 9.12, 17.43], [5.31, 0.41, 17.84], [7.44, 0.42, 17.87], [5.31, 2.5, 18.23], [7.43, 2.48, 18.26], [7.43, 4.57, 18.63], [5.31, 4.57, 18.68], [5.31, 6.65, 19.04], [7.42, 6.63, 19.08], [7.42, 8.71, 19.46], [5.31, 8.71, 19.5], [7.42, 0.0, 19.9], [5.31, -0.0, 19.91], [5.3, 2.08, 20.32], [7.42, 2.08, 20.35], [7.42, 4.16, 20.73], [5.3, 4.15, 20.77], [5.3, 6.23, 21.14], [7.42, 6.22, 21.18], [7.42, 8.3, 21.55], [5.3, 8.29, 21.59], [7.42, 10.37, 21.94], [5.3, 10.38, 21.97], [5.3, 1.68, 22.38], [7.42, 1.66, 22.41], [7.41, 3.74, 22.81], [5.3, 3.73, 22.85], [5.3, 5.8, 23.21], [7.41, 5.8, 23.26], [5.3, 7.92, 23.62], [7.41, 7.97, 23.68], [5.3, 10.06, 23.93], [7.41, 10.0, 24.05], [7.41, 1.26, 24.36], [5.3, 1.22, 24.53], [2.12, 1.62, 13.27]]}, "notes_on_the_results": {"doubts": ["For H as an interstitial, at the boundary: its route along [1-50] passes a form with an atom on another element's site, and such routes weren't sought systematically."]}, "run_times": ["search for forms and paths on the learned potential PET-MAD, 2 runs (129 to 233 atoms): 78 to 10,012 s each on 16 vCPUs (AMD EPYC).", "r²SCAN relaxations of forms, paths and saddles in the DFT code, 17 runs (233 atoms): 237 to 2,257 s each on 16 vCPUs (AMD EPYC, Intel Xeon, Intel Xeon Platinum 8488C).", "search for forms and paths on the learned potential PET-MAD, 13 runs (129 to 233 atoms): 2 to 846 s each on 8 vCPUs (AMD EPYC, Intel Xeon).", "r²SCAN single point, with a search for lower electronic states, in the DFT code, 12 runs (129 to 233 atoms): 29 to 96 s each on one H100.", "PBEsol stresses of the perfect crystal, for its lattice, in the DFT code (2 atoms): 5 s on 16 vCPUs (AMD EPYC).", "PBEsol single point, with a search for lower electronic states, in the DFT code, 5 runs (129 to 233 atoms): 19 to 48 s each on one H100.", "RPBE stresses of the perfect crystal, for its lattice, in the DFT code (2 atoms): 5 s on 16 vCPUs (AMD EPYC).", "RPBE single point, with a search for lower electronic states, in the DFT code, 5 runs (129 to 233 atoms): 19 to 42 s each on one H100.", "r²SCAN single point, with a search for lower electronic states, in the DFT code, 4 runs (129 to 232 atoms): 26 to 71 s each on one H200.", "r²SCAN relaxations of forms, paths and saddles in the DFT code, 7 runs (129 atoms): 124 to 2,370 s each on 8 vCPUs (AMD EPYC, Intel Xeon).", "r²SCAN relaxations of forms, paths and saddles in the DFT code (129 atoms): 1,883 s on 32 vCPUs (Intel Xeon).", "PBEsol single point, with a search for lower electronic states, in the DFT code, 2 runs (128 to 129 atoms): 151 to 177 s each on 16 vCPUs (AMD EPYC).", "RPBE single point, with a search for lower electronic states, in the DFT code, 2 runs (128 to 129 atoms): 141 to 194 s each on 16 vCPUs (AMD EPYC, Intel Xeon).", "r²SCAN single point, with a search for lower electronic states, in the DFT code (128 atoms): 316 s on 16 vCPUs (AMD EPYC)."]}